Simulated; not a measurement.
{"formula": "Ti3Nb3Au2", "space_group": "R32", "property": "Bader charges", "method": {"name": "r²SCAN, with Bader's analysis of the density", "program": "our DFT code", "known_error": "In our tests on over 100 crystals, our DFT code's and VASP's mean charges of an element differed by 0.01 e in the median, and by about 0.3 e at most, in perchlorates, where our DFT code's match a calculation with all the electrons."}, "notes": ["A Bader charge is not an oxidation state: in a salt it's usually smaller, and in an alloy it also counts how the atoms share the space.", "Our own script averages the atoms' charges, and gives any maximum of the density on a bond between two like atoms of a non-metal or metalloid to those atoms.", "Electrons between the atoms, as in an electride, count as an atom's unless the density has a maximum there.", "The values leave out spin–orbit coupling."], "structure": {"cell": {"a": 7.263, "c": 8.964}, "sites": [["Ti", "9d", 0.2527, 0, 0], ["Nb", "9e", 0.7559, 0, 0.5], ["Au", "6c", 0, 0, 0.24]], "relaxed_in": "r²SCAN", "starting_structure": "a guess, made by putting other elements into another crystal's structure, and relaxing or resizing it with learned potentials"}, "values": {"mean_charges_e": {"Ti": 1.13, "Nb": 0.27, "Au": -2.1}, "mean_basin_volumes_Å3": {"Ti": 11.2, "Nb": 17.7, "Au": 24.9}}, "ground_state": {"method": "r²SCAN", "program": "our DFT code", "energy_above_hull_meV_per_atom": 0, "magnetic_order": "none"}, "run_times": {"this_property": ["Our DFT code, r²SCAN single point with Bader charges (8 atoms, 686 k-points): 49 s on 4 vCPUs (AMD EPYC)."]}}